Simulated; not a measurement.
{"formula": "TlEu2Se3", "space_group": "Immm", "property": "orbital make-up of the electronic states", "method": {"name": "r²SCAN+rVV10, with Löwdin's projections of the states", "program": "our DFT code", "known_error": "In our tests on 61 crystals, our DFT code and VASP agreed within 0.05 eV on a centre and 1 point on a share nine times in ten, but another choice of orbitals often changes a share by 10 to 60% of itself, and typically moves a centre by 0.1 eV, or by 0.3 for an early metal's d and 0.7 for a metal's p."}, "notes": ["Our DFT code projects the states on free atoms' orbitals, made orthogonal by Löwdin's method, and our own script averages over energy, so counts and shares are approximate.", "A shell's centre is the mean energy of the middle 80% of its filled states, over all its element's atoms, and its marks are the means around their 10% and 90% points. Its count includes its share of the bonds, so a formally empty shell has one too.", "Energies are from the Fermi level, and states are counted down to −12 eV, or −17 for Tl 6s, Tl 6p, Eu 5d and Se 4p. A shell may have gaps between its marks, so its centre is a mean and needn't be a level. Weight in a distant band can pull a mark far out, and the centre too.", "Densities of states are of both spins, and are converged to about 5%, except beside narrow peaks and in dips. Those at the Fermi level are averaged over about 0.1 eV, so beside a steep edge they take in its tail.", "The rest of the states lies in shells that aren't named, such as most elements' outer s, or in no orbital, as between the atoms. Most metals' empty p shells aren't projected on, so their neighbours' counts and shares take in part of that weight.", "The d shell of Eu is wide enough to take in part of the neighbours' states, so its weight in the filled states and at the Fermi level can be too high.", "These states are calculated without spin–orbit coupling, which would split Eu 4f, Se 4p and Tl 6p.", "The remaining notes are on the crystal's structure and ground state.", "r²SCAN puts Eu's filled 4f levels too high, which narrows the gap of a compound of divalent Eu or closes it, and its volume can be 5% too small."], "caution": "The crystal's structure or ground state is in some doubt; see the notes after the results.", "values": {"filled_shells": {"Tl 6s": {"electrons_per_atom": 1.8, "centre_eV": -4.52, "lower_mark_eV": -6.2, "upper_mark_eV": -0.6}, "Tl 6p": {"electrons_per_atom": 1.1, "centre_eV": null, "lower_mark_eV": null, "upper_mark_eV": -1.6}, "Eu 5d": {"electrons_per_atom": 1.5, "centre_eV": null, "lower_mark_eV": null, "upper_mark_eV": -1.4}, "Eu 4f": {"electrons_per_atom": 6.7, "centre_eV": -0.35, "lower_mark_eV": -0.6, "upper_mark_eV": -0.1}, "Se 4p": {"electrons_per_atom": 4.6, "centre_eV": -2.43, "lower_mark_eV": -3.8, "upper_mark_eV": -1.3}}, "states_at_the_fermi_level_per_eV_per_atom": 1.15, "mean_states_per_eV_per_atom_in_ranges_from_the_fermi_level": {"−1.5 to 0 eV": 1.72, "−0.3 to 0 eV": 2.81, "0 to 0.3 eV": 0.56, "0 to 1.5 eV": 0.11}, "shares_at_the_fermi_level_percent": {"Eu 4f": 82, "Se 4p": 11, "Tl 6s": 4, "Eu 5d": 2, "Tl 6p": 1, "the rest": 1}, "states_at_the_fermi_level_per_eV_per_atom_of_its_element": {"Tl 6s": 0.26, "Tl 6p": 0.039, "Eu 5d": 0.079, "Eu 4f": 2.81, "Se 4p": 0.25}}, "structure": {"cell": {"a": 4.326, "b": 6.03, "c": 13.277}, "sites": [["Tl", "2a", 0, 0, 0], ["Eu", "4i", 0, 0, 0.3359], ["Se", "2d", 0.5, 0, 0.5], ["Se", "4j", 0.5, 0, 0.1831]], "relaxed_in": "r²SCAN+rVV10", "starting_structure": "a guess, made by putting other elements into another crystal's structure, and relaxing or resizing it with learned potentials"}, "ground_state": {"method": "r²SCAN+rVV10", "program": "our DFT code", "energy_above_hull_meV_per_atom": 5, "magnetic_order": "ferromagnetic", "kind_of_order_is_decided_in_this_method": false}, "notes_on_the_results": {"notes": ["Part of Tl 6p lies far down, among the s bands, which pull its lower mark down to −12.6 eV, and can pull its centre too, which comes out at −4.15 eV, so neither is given as a value.", "Part of Eu 5d lies far down, among the s bands, which pull its lower mark down to −12.5 eV, and can pull its centre too, which comes out at −4.05 eV, so neither is given as a value.", "Within 1.5 eV of the Fermi level the density of states, per eV and atom and averaged over about 0.1 eV, is highest (5.10) at −0.40 eV. It stays above half of that from −0.58 to −0.08 eV. Unaveraged, it is under 0.002, as in a gap or a very light band, from about +0.38 to +1.53 eV.", "The remaining notes are on the crystal's structure and ground state.", "The magnetic order is undecided, since the lowest states are too close to rank with confidence.", "r²SCAN+rVV10 can choose the wrong magnetic order in a metal."]}, "run_times": {"this_property": ["Our DFT code, r²SCAN+rVV10 single point with density of states, 2 runs (6 atoms, 16×16×16 k-mesh for the density of states, spin-polarised): 1.7 min (9×9×9 k-mesh) and 3.8 min (13×13×13 k-mesh) on 16 vCPUs (Intel Xeon)."]}}